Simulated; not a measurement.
{"material": "Fd-3m HfMo₂(111) on P6₃/mmc Al₅C₃N(0001)", "family": "metals on semiconductors and insulators", "design": {"substrate": "Al5C3N", "film": "HfMo2", "fit": 1}, "method": "One abrupt interface between two stoichiometric slabs in vacuum, at 0 K, with the film strained to the substrate. Indices are on the axes of each space group's standard setting. Each crystal was relaxed beforehand in r²SCAN+rVV10 in VASP. The learned potential PET-MAD ranked its faces and endings, and with D3 chose the arrangement, and but for magnetic metals and some other magnets set the film's thinning and inner displacements and each slab's far face, which DFT holds as they are. r²SCAN+rVV10 in our DFT code (PAW, 480 eV, dipole correction) relaxed up to 6 Å on each side of the interface, and the same atoms of each slab alone, for up to three pairs of endings. The values are those of the pair with the highest work of separation less the cost of its two cuts, which is the potential's less what the bare slabs gain in DFT. Band edges are those of the unstrained bulk crystals in HSE06, plus any spin–orbit shift from r²SCAN in VASP, lined up by the atoms' potentials in each slab's middle, and followed to the interface along any field there.", "check_against_measurements": {"summary": "The barriers were compared with published measurements on 249 pairs, whatever face was measured and with a pair's two barriers related by its measured gap, and were 0.45 eV off for electrons and 0.53 for holes (root mean square), with the largest misses on wide gaps. Their differences between two substrates under one metal beat predicting none, though for electrons only narrowly without the gaps of over 5 eV, but those between two metals on one substrate didn't: they were 0.44 eV off against 0.38, though 70% of those measured at 0.2 eV or more had the right sign. The works were compared with those of 62 pairs, mostly from liquid drops on ceramics or glass and then raised by 28% (the median by which the solid metals' calculated surface energies exceed their liquids' measured surface tensions), and were 0.76 J/m² too high on average, most of all on nitrides, SiC and diamond, and their differences were worse than predicting none (1.04 against 0.54 J/m²). The dipole is unchecked. Where two metals' barriers were calculated to differ by 0.65 eV or more, the measured difference was typically a third of that, so a ranking of metals is the calculation's, and may not hold in real contacts. The 25 electron barriers that were calculated at 0.6 eV or less, with 1.5 eV or more for holes, were 0.5 eV too low on average. About a fifth of the library was added after this comparison: most of its magnets, ordered alloys and semimetals, every crystal of over 24 atoms, and those with Pr, Nd or a noble gas. Eleven electron barriers with those metals, seven of them Cr's, were then 0.77 eV off, or 0.43 without Cr on BN, which was 2.2 eV too low. Three more were stopped unfinished.", "properties": {"electron barrier": {"bar": "missed, with an error in a change of substrate of 0.63 eV, against a bar of 0.40 and 1.31 for predicting no change", "least_change_taken_as_resolved": "0.65 eV"}, "hole barrier": {"bar": "missed, with an error in a change of substrate of 0.80 eV, against a bar of 0.40 and 1.71 for predicting no change", "least_change_taken_as_resolved": "0.8 eV"}}, "failed": {"a barrier's change between two metals on one substrate": "an error of 0.44 eV, against a bar of 0.40 and 0.38 for predicting no change", "work of separation": "an error in a change of 1.04 J/m², against a bar of 0.45 and 0.54 for predicting no change"}}, "known_limit": "Against measurements of liquid metals on crystals with a gap, this method's works of separation did worse than predicting no change. They are those of ideal, clean faces, and can be many times the measured ones, above all on diamond, SiC and nitrides.", "warnings": ["Nothing tests how far the two crystals would react in time, or whether this interface could be grown. Other faces, endings or oxygen contents can give very different values."], "substrate": {"formula": "Al5C3N", "space_group": "P6_3/mmc", "lattice_lengths_A": [3.322, 3.322, 20.757], "face": "(0001)", "cells_in_the_ending": 1, "outer_planes_before_relaxing": "AlC, Al at 2.2 Å", "on_the_relaxed_bare_face": "each element's outermost atom lies at a depth of 0.0 Å for Al, 0.2 Å for C and 8.4 Å for N", "hse06_gap_eV": 2.3, "r2scan_rvv10_gap_without_spin_orbit_coupling_eV": 1.8, "spin_orbit_coupling_included": false, "bare_ionisation_energy_eV": 4.83, "bare_electron_affinity_eV": 2.53}, "film": {"formula": "HfMo2", "space_group": "Fd-3m", "lattice_lengths_A": [7.535, 7.535, 7.535], "face": "(111)", "cells_in_the_ending": 1, "outer_planes_before_relaxing": "Hf, Mo at 0.5 Å, Hf at 1.1 Å, Mo₃ at 2.7 Å", "on_the_relaxed_bare_face": "each element's outermost atom lies at a depth of 0.0 Å for Hf and 0.4 Å for Mo", "note": "The lattice lengths are the unstrained crystal's, and the bare levels the strained film's.", "bare_work_function_eV": 3.91}, "fit": "3 cells of HfMo₂(111) on 7 of Al₅C₃N(0001), with [1-21] along [5-4-10], in 66.9 Å² and 180 atoms; the film is strained by −4.8% and −4.8% in the plane and +4.3% along its normal", "values": {"electron_barrier_eV": 0.33, "hole_barrier_eV": 1.97, "work_of_separation_J_per_m2": 2.26, "shortest_distance_across_A": 2.35, "interface_dipole_eV": 1.06}, "standard_errors": {}, "definitions": {"electron_barrier_eV": "The substrate's conduction edge less the Fermi level.", "hole_barrier_eV": "The Fermi level less the substrate's valence edge.", "work_of_separation_J_per_m2": "The energy to part the interface into two relaxed slabs, with the film still strained.", "shortest_distance_across_A": "The shortest distance between an atom of the substrate and one of the film.", "interface_dipole_eV": "How far joining raises the film's levels against the substrate's, from where a common vacuum level puts them."}, "search": ["the learned potential PET-MAD, with D3's dispersion, relaxed 96 placings of 6 pairs of endings, and has a work of separation of 2.34 J/m² for this one", "Al₅C₃N ends, before relaxing and in one cell of its face, in AlC, Al at 2.2 Å", "HfMo₂ ends, before relaxing and in one cell of its face, in Hf, Mo at 0.5 Å, Hf at 1.1 Å, Mo₃ at 2.7 Å"], "other_endings": ["in the same DFT with HfMo₂ ending in Mo₃, Hf at 1.6 Å, Mo at 2.2 Å, Hf at 2.7 Å, which ranks 0.17 J/m² behind: electron barrier 0.55 eV, hole barrier 1.75 eV, dipole +1.92 eV and work of separation 2.09 J/m², with a bare work function of 5.00 eV for HfMo₂ and Mo–C nearest across (its joined cell's furthest atom, of Mo, moved 0.51 Å)", "in the same DFT with Al₅C₃N ending in AlN, AlC at 2.1 Å, which ranks 0.59 J/m² behind: electron barrier 0.54 eV, hole barrier 1.76 eV, dipole +0.41 eV and work of separation 1.66 J/m², with a bare ionisation energy of 5.27 eV for Al₅C₃N and Hf–N nearest across (its joined cell's furthest atom, of Al, moved 0.61 Å)"], "bonding": "shortest distance across 2.35 Å (Hf–C, the film's atom first); contacts within 1.17 times their covalent radii and 0.7 Å of both atoms' shortest: Hf–C 10.5 per nm² at 2.35–2.93 Å, Mo–C 4.5 per nm² at 2.56–2.58 Å, Mo–Al 9.0 per nm² at 2.57–2.99 Å, Hf–Al 14.9 per nm² at 2.70–3.09 Å", "structure": {"cell_A": [[-1.661, 8.631, 0.0], [-6.645, -5.754, 0.0], [0.0, 0.0, 46.08]], "symbols": "Al N Al C Al C Al C Al Al N Al C Al C Al C Al Al N Al C Al C Al C Al Al N Al C Al C Al C Al Al N Al C Al C Al C Al Al N Al C Al C Al C Al Al N Al C Al C Al C Al Al N Al C Al C Al C Al Al N Al C Al C Al C Al Al N Al C Al C Al C Al Al N Al C Al C Al C Al Al N Al C Al C Al C Al Al N Al C Al C Al C Al Al N Al C Al C Al C Al Mo Mo Mo Hf Mo Hf Mo Mo Mo Hf Mo Hf Mo Mo Mo Hf Mo Hf Mo Mo Mo Hf Mo Hf Mo Mo Mo Hf Mo Hf Mo Mo Mo Hf Mo Hf Mo Mo Mo Hf Mo Hf Mo Mo Mo Hf Mo Hf Mo Mo Mo Hf Mo Hf", "substrate_atoms": 126, "positions_from_the_learned_potential_A": [[-3.32, -1.92, 6.98], [-4.98, -2.88, 6.84], [-4.98, -2.88, 8.87], [-3.32, -1.92, 9.19], [-3.32, -1.92, 11.1], [-4.98, -2.88, 12.09], [-4.98, -0.96, 13.08], [-4.98, -0.96, 15.0], [-4.98, -2.88, 15.29], [-4.98, -0.96, 17.28], [-4.98, -2.88, 17.28], [-4.98, -2.88, 19.27], [-4.98, -0.96, 19.56], [-4.98, -0.94, 21.48], [-4.98, -2.88, 22.53], [-3.16, -1.82, 23.34], [-3.37, -2.0, 25.23], [-4.98, -2.88, 24.74], [-4.98, 0.96, 6.98], [-6.64, -0.0, 6.84], [-6.64, -0.0, 8.87], [-4.98, 0.96, 9.19], [-4.98, 0.96, 11.1], [-6.64, 0.0, 12.09], [-6.64, 1.92, 13.08], [-6.64, 1.92, 15.0], [-6.64, 0.0, 15.29], [-6.64, 1.92, 17.28], [-6.64, 0.0, 17.28], [-6.64, 0.0, 19.27], [-6.64, 1.92, 19.56], [-6.6, 1.84, 21.45], [-6.64, 0.02, 22.48], [-4.93, 0.95, 23.56], [-4.93, 0.98, 25.56], [-6.64, -0.05, 25.65], [-1.66, 0.96, 6.98], [-3.32, -0.0, 6.84], [-3.32, -0.0, 8.87], [-1.66, 0.96, 9.19], [-1.66, 0.96, 11.1], [-3.32, 0.0, 12.09], [-3.32, 1.92, 13.08], [-3.32, 1.92, 15.0], [-3.32, 0.0, 15.29], [-3.32, 1.92, 17.28], [-3.32, 0.0, 17.28], [-3.32, 0.0, 19.27], [-3.32, 1.92, 19.56], [-3.32, 1.92, 21.48], [-3.29, 0.04, 22.5], [-1.68, 1.01, 23.56], [-1.7, 1.0, 25.56], [-3.33, -0.18, 25.79], [-3.32, 3.83, 6.98], [-4.98, 2.87, 6.84], [-4.98, 2.87, 8.87], [-3.32, 3.83, 9.19], [-3.32, 3.84, 11.1], [-4.98, 2.88, 12.09], [-4.98, 4.8, 13.08], [-4.98, 4.8, 15.0], [-4.98, 2.88, 15.29], [-4.98, 4.8, 17.28], [-4.98, 2.88, 17.28], [-4.98, 2.88, 19.27], [-4.98, 4.8, 19.56], [-4.97, 4.79, 21.48], [-4.97, 2.83, 22.5], [-3.36, 3.8, 23.56], [-3.34, 3.78, 25.56], [-5.15, 2.97, 25.79], [-6.64, 3.83, 6.98], [-8.3, 2.87, 6.84], [-8.3, 2.87, 8.87], [-6.64, 3.83, 9.19], [-6.64, 3.84, 11.1], [0.0, 0.0, 12.09], [-6.64, -3.84, 13.08], [-6.64, -3.84, 15.0], [0.0, 0.0, 15.29], [-6.64, -3.84, 17.28], [0.0, 0.0, 17.28], [0.0, 0.0, 19.27], [-6.64, -3.84, 19.56], [-6.66, -3.85, 21.48], [-0.02, -0.01, 22.48], [-6.65, 3.65, 23.34], [-6.7, 3.92, 25.22], [-8.26, 2.91, 25.65], [-6.64, -1.92, 6.98], [-1.66, 2.87, 6.84], [-1.66, 2.87, 8.87], [-6.64, -1.92, 9.19], [-6.64, -1.92, 11.1], [-1.66, 2.88, 12.09], [-1.66, 4.8, 13.08], [-1.66, 4.8, 15.0], [-1.66, 2.88, 15.29], [-1.66, 4.8, 17.28], [-1.66, 2.88, 17.28], [-1.66, 2.88, 19.27], [-1.66, 4.8, 19.56], [-1.75, 4.8, 21.45], [-1.72, 2.89, 22.5], [-6.81, -1.82, 23.34], [-6.55, -1.91, 25.22], [-1.5, 2.97, 25.79], [-1.66, 6.71, 6.98], [-3.32, 5.75, 6.84], [-3.32, 5.75, 8.87], [-1.66, 6.71, 9.19], [-1.66, 6.71, 11.1], [-3.32, 5.75, 12.09], [-1.66, -0.96, 13.08], [-1.66, -0.96, 15.0], [-3.32, 5.75, 15.29], [-1.66, -0.96, 17.28], [-3.32, 5.75, 17.28], [-3.32, 5.75, 19.27], [-1.66, -0.96, 19.56], [-1.61, -0.89, 21.45], [-3.31, 5.74, 22.48], [-1.66, 6.72, 23.43], [-1.66, 6.72, 25.36], [-3.37, 5.78, 25.65], [-1.5, -0.17, 39.23], [-4.13, -0.24, 39.22], [-4.4, 6.14, 39.24], [-4.99, -2.87, 37.57], [-2.78, -0.95, 37.02], [-5.55, 0.01, 36.48], [-3.89, -1.91, 34.78], [-6.38, -2.39, 34.78], [-3.05, 0.49, 34.78], [-5.55, 0.01, 33.11], [-5.0, -2.87, 32.55], [-2.79, -0.95, 32.0], [-6.11, -3.81, 30.26], [-5.28, 5.27, 30.27], [-5.26, -1.43, 30.27], [-2.76, -1.02, 28.71], [-0.73, 1.0, 27.92], [-5.01, -2.86, 27.47], [-4.82, 3.67, 39.23], [-7.45, 3.6, 39.22], [-6.06, 1.35, 39.24], [-1.67, 6.72, 37.57], [-6.1, 2.88, 37.02], [-0.57, 0.97, 36.48], [-7.21, 1.93, 34.78], [-3.06, 7.2, 34.78], [-6.38, 4.33, 34.78], [-0.57, 0.97, 33.11], [-1.67, 6.72, 32.58], [-6.1, 2.9, 32.0], [-2.78, 5.75, 30.33], [-6.92, 0.5, 30.33], [-1.96, 8.17, 30.33], [-6.17, 2.91, 28.7], [-3.83, 4.65, 27.92], [-1.67, 6.72, 27.7], [-6.48, -1.13, 39.23], [-2.46, 4.56, 39.22], [-1.08, 2.31, 39.24], [-3.33, 1.92, 37.57], [-1.12, 3.84, 37.02], [-3.89, 4.8, 36.48], [-2.23, 2.89, 34.78], [-4.72, 2.4, 34.78], [-1.39, 5.28, 34.78], [-3.89, 4.81, 33.11], [-3.34, 1.93, 32.53], [-1.12, 3.84, 32.0], [-4.44, 0.96, 30.25], [-1.94, 1.45, 30.25], [-3.62, 3.37, 30.25], [-1.07, 3.9, 28.71], [-5.44, 0.14, 27.92], [-3.33, 1.93, 27.51]], "relaxed_positions_A": [[-3.32, -1.92, 6.98], [-4.98, -2.88, 6.84], [-4.98, -2.88, 8.87], [-3.32, -1.92, 9.19], [-3.32, -1.92, 11.1], [-4.98, -2.88, 12.09], [-4.98, -0.96, 13.08], [-4.98, -0.96, 15.0], [-4.98, -2.88, 15.29], [-4.98, -0.96, 17.28], [-4.98, -2.88, 17.28], [-4.98, -2.88, 19.27], [-4.98, -0.96, 19.56], [-4.99, -0.95, 21.49], [-4.98, -2.88, 22.49], [-3.16, -1.82, 23.36], [-3.38, -1.99, 25.23], [-4.98, -2.88, 24.77], [-4.98, 0.96, 6.98], [-6.64, -0.0, 6.84], [-6.64, -0.0, 8.87], [-4.98, 0.96, 9.19], [-4.98, 0.96, 11.1], [-6.64, 0.0, 12.09], [-6.64, 1.92, 13.08], [-6.64, 1.92, 15.0], [-6.64, 0.0, 15.29], [-6.64, 1.92, 17.28], [-6.64, 0.0, 17.28], [-6.64, 0.0, 19.27], [-6.64, 1.92, 19.56], [-6.6, 1.83, 21.46], [-6.65, 0.01, 22.46], [-4.94, 0.95, 23.62], [-4.94, 0.97, 25.6], [-6.66, -0.08, 25.72], [-1.66, 0.96, 6.98], [-3.32, -0.0, 6.84], [-3.32, -0.0, 8.87], [-1.66, 0.96, 9.19], [-1.66, 0.96, 11.1], [-3.32, 0.0, 12.09], [-3.32, 1.92, 13.08], [-3.32, 1.92, 15.0], [-3.32, 0.0, 15.29], [-3.32, 1.92, 17.28], [-3.32, 0.0, 17.28], [-3.32, 0.0, 19.27], [-3.32, 1.92, 19.56], [-3.32, 1.92, 21.5], [-3.29, 0.04, 22.49], [-1.68, 1.01, 23.61], [-1.7, 0.99, 25.59], [-3.34, -0.19, 25.87], [-3.32, 3.83, 6.98], [-4.98, 2.87, 6.84], [-4.98, 2.87, 8.87], [-3.32, 3.83, 9.19], [-3.32, 3.84, 11.1], [-4.98, 2.88, 12.09], [-4.98, 4.8, 13.08], [-4.98, 4.8, 15.0], [-4.98, 2.88, 15.29], [-4.98, 4.8, 17.28], [-4.98, 2.88, 17.28], [-4.98, 2.88, 19.27], [-4.98, 4.8, 19.56], [-4.97, 4.79, 21.49], [-4.97, 2.82, 22.49], [-3.36, 3.79, 23.61], [-3.33, 3.79, 25.6], [-5.14, 2.98, 25.86], [-6.64, 3.83, 6.98], [-8.3, 2.87, 6.84], [-8.3, 2.87, 8.87], [-6.64, 3.83, 9.19], [-6.64, 3.84, 11.1], [0.0, 0.0, 12.09], [-6.64, -3.84, 13.08], [-6.64, -3.84, 15.0], [0.0, 0.0, 15.29], [-6.64, -3.84, 17.28], [0.0, 0.0, 17.28], [0.0, 0.0, 19.27], [-6.64, -3.84, 19.56], [-6.65, -3.85, 21.49], [-0.01, -0.01, 22.46], [-6.64, 3.64, 23.36], [-6.69, 3.91, 25.23], [-8.25, 2.9, 25.71], [-6.64, -1.92, 6.98], [-1.66, 2.87, 6.84], [-1.66, 2.87, 8.87], [-6.64, -1.92, 9.19], [-6.64, -1.92, 11.1], [-1.66, 2.88, 12.09], [-1.66, 4.8, 13.08], [-1.66, 4.8, 15.0], [-1.66, 2.88, 15.29], [-1.66, 4.8, 17.28], [-1.66, 2.88, 17.28], [-1.66, 2.88, 19.27], [-1.66, 4.8, 19.56], [-1.76, 4.8, 21.46], [-1.72, 2.89, 22.49], [-6.8, -1.83, 23.35], [-6.55, -1.93, 25.22], [-1.48, 2.96, 25.86], [-1.66, 6.71, 6.98], [-3.32, 5.75, 6.84], [-3.32, 5.75, 8.87], [-1.66, 6.71, 9.19], [-1.66, 6.71, 11.1], [-3.32, 5.75, 12.09], [-1.66, -0.96, 13.08], [-1.66, -0.96, 15.0], [-3.32, 5.75, 15.29], [-1.66, -0.96, 17.28], [-3.32, 5.75, 17.28], [-3.32, 5.75, 19.27], [-1.66, -0.96, 19.56], [-1.61, -0.88, 21.46], [-3.31, 5.75, 22.46], [-1.66, 6.71, 23.47], [-1.66, 6.71, 25.39], [-3.37, 5.8, 25.71], [-1.49, -0.16, 39.37], [-4.12, -0.23, 39.36], [-4.4, 6.15, 39.38], [-4.99, -2.86, 37.71], [-2.78, -0.95, 37.16], [-5.55, 0.02, 36.62], [-3.89, -1.9, 34.92], [-6.38, -2.38, 34.92], [-3.05, 0.5, 34.92], [-5.55, 0.02, 33.25], [-4.99, -2.86, 32.66], [-2.79, -0.95, 32.08], [-6.11, -3.8, 30.33], [-5.28, 5.28, 30.33], [-5.26, -1.42, 30.34], [-2.75, -1.0, 28.78], [-0.72, 1.02, 27.96], [-5.01, -2.83, 27.47], [-4.82, 3.67, 39.37], [-7.44, 3.61, 39.36], [-6.06, 1.36, 39.38], [-1.67, 6.73, 37.71], [-6.1, 2.89, 37.16], [-0.56, 0.97, 36.62], [-7.21, 1.94, 34.92], [-3.05, 7.21, 34.92], [-6.37, 4.33, 34.92], [-0.56, 0.98, 33.25], [-1.67, 6.74, 32.68], [-6.1, 2.91, 32.08], [-2.77, 5.75, 30.4], [-6.92, 0.51, 30.39], [-1.97, 8.18, 30.4], [-6.16, 2.91, 28.76], [-3.85, 4.66, 27.97], [-1.66, 6.72, 27.74], [-6.48, -1.12, 39.37], [-2.46, 4.57, 39.36], [-1.08, 2.31, 39.38], [-3.33, 1.93, 37.71], [-1.12, 3.85, 37.16], [-3.89, 4.81, 36.62], [-2.22, 2.9, 34.92], [-4.72, 2.41, 34.92], [-1.39, 5.29, 34.92], [-3.89, 4.81, 33.25], [-3.33, 1.94, 32.65], [-1.11, 3.85, 32.08], [-4.44, 0.98, 30.36], [-1.95, 1.46, 30.35], [-3.61, 3.38, 30.36], [-1.08, 3.9, 28.77], [-5.42, 0.14, 27.97], [-3.32, 1.94, 27.59]], "largest_force_eV_per_A": 0.029}, "run_times": ["structure search with the learned potential PET-MAD and D3 (180 atoms): 868 s on 16 vCPUs (AMD EPYC).", "r²SCAN+rVV10 potentials and edges of a bulk crystal in our DFT code (18 atoms): 10 s on 16 vCPUs (AMD EPYC).", "HSE06 band edges of a bulk crystal in our DFT code (18 atoms): 8 s on 16 vCPUs (AMD EPYC).", "r²SCAN+rVV10 relaxation of a slab in our DFT code, 8 runs (54 to 180 atoms): 60 to 1,422 s each on 16 vCPUs (AMD EPYC).", "r²SCAN+rVV10 single point of a slab in our DFT code, 7 runs (54 to 180 atoms): 71 to 459 s each on 16 vCPUs (AMD EPYC, Intel Xeon)."]}